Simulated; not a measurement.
{"series": "Wet etching by HF with H₃O⁺, with 3 further water molecules: Si–CH₂SiH₃, with OH or F on the centre", "what_changes": "the number of F groups on the centre", "about": "These values are gathered from the members' own records, and the series may have further members that aren't given here. A pair of members is compared in the methods that have both. The methods disagree on it if two put it in opposite orders, each by more than any stated margin, and it's otherwise too close to tell if one is within that margin. Signs are counted likewise. A percentage is null where the mean size is within the margin. Agreement between methods doesn't show that they're right.", "quantities": [{"quantity": "the free-energy barrier at 25 °C, in kJ/mol, as the largest rise from the separate reactants, their complex or an intermediate", "methods_and_checks": ["Each cluster is a free molecule, whose name gives the bond that breaks after a dash, or as atoms 1 and 2 of its SMILES, and one step's rate isn't a film's etch rate. The functionals' values are def2-TZVPD single points by PySCF 2.15.1, in SMD water unless another continuum is named, on B3LYP-D4's structures, which a learned potential proposed, and with B3LYP-D4's vibrations. Any CCSD(T) is Psi4 1.11's DLPNO, with MP2's correction to the basis limit and ωB97M-V's solvation. The separate reactants are the cluster alone, and the etchant with its waters, each at 1 mol/L but for water, which is pure. Every method's barrier is along the path whose top is the lowest found by ωB97M-V, though it may start from a minimum beside that path, and every method's highest free energy is on that same path, which needn't be the lowest by the other methods. These calculations missed their check against measurements. ωB97M-V's barriers are 13 kJ/mol (17%) off on average for molecules in water, and order 49 of 53 clearly different pairs rightly, but its differences are about as far off as the measured ones are large. Against films' etch rates it's 27 kJ/mol (30%) off for Si, Ge and their compounds, and 44 (54%) too low for metals' oxides. It orders only 24 of 35 clear pairs of films rightly, and wrongly makes nitride faster than silica in dilute HF, and Ge slower than Si in H₂O₂.", "The etchant's parts start together, and the cost of bringing them together from a dilute bath is left out."], "agreement": {"margin": 4.0, "all methods": {"on_each_pair's_order": {"agree": 0, "disagree": 0, "too_close_to_tell": 6}}, "PBE0-D3(BJ) against ωB97M-V": {"on_each_pair's_order": {"agree": 0, "disagree": 0, "too_close_to_tell": 6}, "mean_difference": 1.2, "mean_absolute_difference_as_percent_of_the_mean_size": 2.4}, "r²SCAN-D4 against ωB97M-V": {"on_each_pair's_order": {"agree": 1, "disagree": 0, "too_close_to_tell": 5}, "mean_difference": -11.6, "mean_absolute_difference_as_percent_of_the_mean_size": 7.8}, "LC-ωPBE-D3(BJ) against ωB97M-V": {"on_each_pair's_order": {"agree": 1, "disagree": 0, "too_close_to_tell": 5}, "mean_difference": 4.45, "mean_absolute_difference_as_percent_of_the_mean_size": 3.0}, "ωB97M-V in C-PCM against ωB97M-V": {"on_each_pair's_order": {"agree": 2, "disagree": 0, "too_close_to_tell": 4}, "mean_difference": 6.18, "mean_absolute_difference_as_percent_of_the_mean_size": 4.2}}}, {"quantity": "the path's highest free energy above the separate reactants at 25 °C, in kJ/mol", "methods_and_checks": ["Each cluster is a free molecule, whose name gives the bond that breaks after a dash, or as atoms 1 and 2 of its SMILES, and one step's rate isn't a film's etch rate. The functionals' values are def2-TZVPD single points by PySCF 2.15.1, in SMD water unless another continuum is named, on B3LYP-D4's structures, which a learned potential proposed, and with B3LYP-D4's vibrations. Any CCSD(T) is Psi4 1.11's DLPNO, with MP2's correction to the basis limit and ωB97M-V's solvation. The separate reactants are the cluster alone, and the etchant with its waters, each at 1 mol/L but for water, which is pure. Every method's barrier is along the path whose top is the lowest found by ωB97M-V, though it may start from a minimum beside that path, and every method's highest free energy is on that same path, which needn't be the lowest by the other methods. These calculations missed their check against measurements. ωB97M-V's barriers are 13 kJ/mol (17%) off on average for molecules in water, and order 49 of 53 clearly different pairs rightly, but its differences are about as far off as the measured ones are large. Against films' etch rates it's 27 kJ/mol (30%) off for Si, Ge and their compounds, and 44 (54%) too low for metals' oxides. It orders only 24 of 35 clear pairs of films rightly, and wrongly makes nitride faster than silica in dilute HF, and Ge slower than Si in H₂O₂.", "The etchant's parts start together, and the cost of bringing them together from a dilute bath is left out."], "agreement": {"margin": 4.0, "all methods": {"on_each_pair's_order": {"agree": 0, "disagree": 0, "too_close_to_tell": 6}}, "PBE0-D3(BJ) against ωB97M-V": {"on_each_pair's_order": {"agree": 0, "disagree": 0, "too_close_to_tell": 6}, "mean_difference": 1.2, "mean_absolute_difference_as_percent_of_the_mean_size": 2.4}, "r²SCAN-D4 against ωB97M-V": {"on_each_pair's_order": {"agree": 1, "disagree": 0, "too_close_to_tell": 5}, "mean_difference": -11.6, "mean_absolute_difference_as_percent_of_the_mean_size": 7.8}, "LC-ωPBE-D3(BJ) against ωB97M-V": {"on_each_pair's_order": {"agree": 1, "disagree": 0, "too_close_to_tell": 5}, "mean_difference": 4.45, "mean_absolute_difference_as_percent_of_the_mean_size": 3.0}, "ωB97M-V in C-PCM against ωB97M-V": {"on_each_pair's_order": {"agree": 2, "disagree": 0, "too_close_to_tell": 4}, "mean_difference": 6.18, "mean_absolute_difference_as_percent_of_the_mean_size": 4.2}}}]}